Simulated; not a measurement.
{"series": "On fluorinated α-Al₂O₃(0001), with 15.3 F per nm², one Al atom takes 2 of a neutral base", "what_changes": "the ligand", "about": "These values are gathered from the members' own records, and the series may have further members that aren't given here. A pair of members is compared in the methods that have both. The methods disagree on it if two put it in opposite orders, each by more than any stated margin, and it's otherwise too close to tell if one is within that margin. Signs are counted likewise. A percentage is null where the mean size is within the margin. Agreement between methods doesn't show that they're right.", "quantities": [{"quantity": "the energy for the atom to leave with its ligands, in eV", "methods_and_checks": ["A model of a step in thermal atomic layer etching. Materials and reagents are varied systematically, so this pair needn't be a known or workable etch. Each value is the energy of its equation's right side less the left, so a large positive one is a very unfavourable step. What isn't in square brackets is a gas. Each gas is the one written molecule, though some would condense or form dimers, as those of Al and Ga do strongly. Plane-wave PAW DFT, with no zero-point terms. Learned potentials proposed the structures, r²SCAN+rVV10 converged them, and any other method is a single point on those. RPBE has no dispersion term, so can put a state that dispersion binds, as it does a large adsorbed molecule, far too high. This sort of step hasn't been checked against measurements on surfaces. With two or more ligands on the atom, one search alone can miss a far lower form. "], "members": [{"member": "CH₃CN", "note": "[Al with 2 CH₃CN] → [vacancy] + AlF₃(CH₃CN)₂. With 2 CH₃CN, the Al atom has moved 1.7 Å from its site, and is already partly removed. By a learned potential, the surface with 2 CH₃CN on its Al atom is metastable by about 0.3 eV. Its own record lists a doubt.", "r²SCAN+rVV10": 3.08, "HSE06-D3(BJ)": 2.79, "rev-vdW-DF2": 2.45, "RPBE": 0.37, "ωB97M-V": 3.01}, {"member": "CO", "note": "One of its states wasn't found as a sound minimum, though it may have one."}, {"member": "NH₃", "note": "[Al with 2 NH₃] → [vacancy] + AlF₃(NH₃)₂. With 2 NH₃, the Al atom has moved 1.6 Å from its site, and is already partly removed. Its own record lists a doubt.", "r²SCAN+rVV10": 2.5, "HSE06-D3(BJ)": 2.24, "rev-vdW-DF2": 1.95, "RPBE": 0.24, "ωB97M-V": 2.44}, {"member": "NMe₃", "note": "One of its states wasn't found as a sound minimum, though it may have one."}, {"member": "N₂H₄", "note": "One of its states wasn't found as a sound minimum, though it may have one."}, {"member": "PEt₃", "note": "[Al with 2 PEt₃] → [vacancy] + AlF₃(PEt₃)₂. With 2 PEt₃, the Al atom has moved 1.8 Å from its site, and is already partly removed. By a learned potential, the surface with 2 PEt₃ on its Al atom is metastable by about 0.9 eV. Its own record lists a doubt.", "r²SCAN+rVV10": 2.9, "HSE06-D3(BJ)": 2.85, "rev-vdW-DF2": 2.31, "RPBE": -0.6, "ωB97M-V": 2.96}, {"member": "PMe₃", "note": "One of its states wasn't found as a sound minimum, though it may have one."}, {"member": "THF", "note": "One of its states wasn't found as a sound minimum, though it may have one."}, {"member": "py", "note": "One of its states wasn't found as a sound minimum, though it may have one."}], "agreement": {"margin": 0.03, "all methods but RPBE": {"on_each_member's_sign": {"agree": 3, "disagree": 0}, "on_each_pair's_order": {"agree": 2, "disagree": 1}}, "all methods": {"on_each_member's_sign": {"agree": 2, "disagree": 1}, "on_each_pair's_order": {"agree": 1, "disagree": 2}}, "HSE06-D3(BJ) against r²SCAN+rVV10": {"on_each_member's_sign": {"agree": 3, "disagree": 0}, "on_each_pair's_order": {"agree": 2, "disagree": 1}, "mean_difference": -0.2, "mean_absolute_difference_as_percent_of_the_mean_size": 7.1, "mean_absolute_difference_in_changes_between_members_as_percent_of_their_mean_size": 41.4}, "rev-vdW-DF2 against r²SCAN+rVV10": {"on_each_member's_sign": {"agree": 3, "disagree": 0}, "on_each_pair's_order": {"agree": 3, "disagree": 0}, "mean_difference": -0.59, "mean_absolute_difference_as_percent_of_the_mean_size": 20.9, "mean_absolute_difference_in_changes_between_members_as_percent_of_their_mean_size": 13.8}, "ωB97M-V against r²SCAN+rVV10": {"on_each_member's_sign": {"agree": 3, "disagree": 0}, "on_each_pair's_order": {"agree": 3, "disagree": 0}, "mean_difference": -0.0233, "mean_absolute_difference_as_percent_of_the_mean_size": 2.2, "mean_absolute_difference_in_changes_between_members_as_percent_of_their_mean_size": 22.4}, "RPBE against r²SCAN+rVV10": {"on_each_member's_sign": {"agree": 2, "disagree": 1}, "on_each_pair's_order": {"agree": 2, "disagree": 1}, "mean_difference": -2.82, "mean_absolute_difference_as_percent_of_the_mean_size": 99.9, "mean_absolute_difference_in_changes_between_members_as_percent_of_their_mean_size": 213.8}}}, {"quantity": "the energy of the whole removal from this site, in eV", "methods_and_checks": ["A model of a step in thermal atomic layer etching. Materials and reagents are varied systematically, so this pair needn't be a known or workable etch. Each value is the energy of its equation's right side less the left, so a large positive one is a very unfavourable step. What isn't in square brackets is a gas. Each gas is the one written molecule, though some would condense or form dimers, as those of Al and Ga do strongly. Plane-wave PAW DFT, with no zero-point terms. Learned potentials proposed the structures, r²SCAN+rVV10 converged them, and any other method is a single point on those. RPBE has no dispersion term, so can put a state that dispersion binds, as it does a large adsorbed molecule, far too high. This sort of step hasn't been checked against measurements on surfaces. With two or more ligands on the atom, one search alone can miss a far lower form. "], "members": [{"member": "CH₃CN", "note": "[surface] + 2 CH₃CN → [vacancy] + AlF₃(CH₃CN)₂. Its own record lists a doubt.", "r²SCAN+rVV10": 2.89, "HSE06-D3(BJ)": 2.76, "rev-vdW-DF2": 2.28, "RPBE": 1.13, "ωB97M-V": 2.85}, {"member": "CO", "note": "[surface] + 2 CO → [vacancy] + AlF₃(CO)₂. Its own record lists a doubt.", "r²SCAN+rVV10": 3.69, "HSE06-D3(BJ)": 3.53, "rev-vdW-DF2": 3.02, "RPBE": 1.74, "ωB97M-V": 3.7}, {"member": "NH₃", "note": "[surface] + 2 NH₃ → [vacancy] + AlF₃(NH₃)₂. Its own record lists a doubt.", "r²SCAN+rVV10": 2.01, "HSE06-D3(BJ)": 1.89, "rev-vdW-DF2": 1.46, "RPBE": 0.34, "ωB97M-V": 1.96}, {"member": "NMe₃", "note": "[surface] + 2 NMe₃ → [vacancy] + AlF₃(NMe₃)₂. Its own record lists a doubt.", "r²SCAN+rVV10": 1.64, "HSE06-D3(BJ)": 1.67, "rev-vdW-DF2": 1.2, "RPBE": 0.56, "ωB97M-V": 1.56}, {"member": "N₂H₄", "note": "[surface] + 2 N₂H₄ → [vacancy] + AlF₃(N₂H₄)₂. Its own record lists a doubt.", "r²SCAN+rVV10": 1.82, "HSE06-D3(BJ)": 1.79, "rev-vdW-DF2": 1.32, "RPBE": 0.33, "ωB97M-V": 1.82}, {"member": "PEt₃", "note": "[surface] + 2 PEt₃ → [vacancy] + AlF₃(PEt₃)₂. Its own record lists a doubt.", "r²SCAN+rVV10": 2.38, "HSE06-D3(BJ)": 2.18, "rev-vdW-DF2": 1.83, "RPBE": 0.9, "ωB97M-V": 2.4}, {"member": "PMe₃", "note": "[surface] + 2 PMe₃ → [vacancy] + AlF₃(PMe₃)₂. Its own record lists a doubt.", "r²SCAN+rVV10": 2.53, "HSE06-D3(BJ)": 2.3, "rev-vdW-DF2": 1.94, "RPBE": 0.84, "ωB97M-V": 2.55}, {"member": "THF", "note": "[surface] + 2 THF → [vacancy] + AlF₃(THF)₂. Its own record lists a doubt.", "r²SCAN+rVV10": 2.22, "HSE06-D3(BJ)": 2.25, "rev-vdW-DF2": 1.75, "RPBE": 1.04, "ωB97M-V": 2.13}, {"member": "py", "note": "[surface] + 2 pyridine → [vacancy] + AlF₃(py)₂. Its own record lists a doubt.", "r²SCAN+rVV10": 1.95, "HSE06-D3(BJ)": 1.87, "rev-vdW-DF2": 1.41, "RPBE": 0.51, "ωB97M-V": 1.89}], "agreement": {"margin": 0.03, "all methods but RPBE": {"on_each_member's_sign": {"agree": 9, "disagree": 0}, "on_each_pair's_order": {"agree": 34, "disagree": 1, "too_close_to_tell": 1}}, "all methods": {"on_each_member's_sign": {"agree": 9, "disagree": 0}, "on_each_pair's_order": {"agree": 28, "disagree": 7, "too_close_to_tell": 1}}, "HSE06-D3(BJ) against r²SCAN+rVV10": {"on_each_member's_sign": {"agree": 9, "disagree": 0}, "on_each_pair's_order": {"agree": 34, "disagree": 1, "too_close_to_tell": 1}, "mean_difference": -0.0989, "mean_absolute_difference_as_percent_of_the_mean_size": 4.8, "mean_absolute_difference_in_changes_between_members_as_percent_of_their_mean_size": 15.8}, "rev-vdW-DF2 against r²SCAN+rVV10": {"on_each_member's_sign": {"agree": 9, "disagree": 0}, "on_each_pair's_order": {"agree": 36, "disagree": 0}, "mean_difference": -0.547, "mean_absolute_difference_as_percent_of_the_mean_size": 23.3, "mean_absolute_difference_in_changes_between_members_as_percent_of_their_mean_size": 11.8}, "ωB97M-V against r²SCAN+rVV10": {"on_each_member's_sign": {"agree": 9, "disagree": 0}, "on_each_pair's_order": {"agree": 36, "disagree": 0}, "mean_difference": -0.03, "mean_absolute_difference_as_percent_of_the_mean_size": 1.8, "mean_absolute_difference_in_changes_between_members_as_percent_of_their_mean_size": 7.2}, "RPBE against r²SCAN+rVV10": {"on_each_member's_sign": {"agree": 9, "disagree": 0}, "on_each_pair's_order": {"agree": 28, "disagree": 7, "too_close_to_tell": 1}, "mean_difference": -1.53, "mean_absolute_difference_as_percent_of_the_mean_size": 65.0, "mean_absolute_difference_in_changes_between_members_as_percent_of_their_mean_size": 45.7}}}]}